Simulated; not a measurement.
{"material": "Pcca BiGaO₃(010) on C2/c SnNb₂O₆(100)", "family": "junctions of semiconductors and insulators", "design": {"substrate": "SnNb2O6", "film": "BiGaO3", "fit": 1}, "method": "One abrupt interface between two stoichiometric slabs in vacuum, at 0 K, with the film strained to the substrate. Indices are on the axes of each space group's standard setting. Each crystal was relaxed beforehand in r²SCAN+rVV10 in VASP. The learned potential PET-MAD ranked its faces and endings, and with D3 chose the arrangement, and but for magnetic metals and some other magnets set the film's thinning and inner displacements and each slab's far face, which DFT holds as they are. r²SCAN+rVV10 in our DFT code (PAW, 480 eV, dipole correction) relaxed up to 6 Å on each side of the interface, and the same atoms of each slab alone, for up to three pairs of endings. The values are those of the pair with the highest work of separation less the cost of its two cuts, which is the potential's less what the bare slabs gain in DFT. Band edges are those of the unstrained bulk crystals in HSE06, plus any spin–orbit shift from r²SCAN in VASP, lined up by the atoms' potentials in each slab's middle, and followed to the interface along any field there.", "check_against_measurements": {"summary": "The valence offsets were compared with published measurements on 103 pairs, whatever face was measured, and the conduction offsets on 40, many of them derived from measured gaps. They were 0.91 and 0.93 eV off (root mean square). Half of the valence offsets were within 0.38 eV, but 19 missed by over 1 eV, and the worst by 3.9 eV. Sorted afterwards, those with a face that is said to be made neutral by a partly filled plane, or with a warning of a field, did no better than predicting no change, and those with a gap of over 6 eV were about 1.2 eV off. The work and the dipole are unchecked. About a fifth of the library was added after this comparison: most of its magnets, ordered alloys and semimetals, every crystal of over 24 atoms, and those with Pr, Nd or a noble gas.", "properties": {"valence offset": {"bar": "missed, with a mean error in a change of 0.92 eV, against a bar of 0.35 and 1.76 for predicting no change", "least_change_taken_as_resolved": "0.95 eV"}, "conduction offset": {"bar": "missed, with a mean error in a change of 0.70 eV, against a bar of 0.35 and 1.42 for predicting no change", "least_change_taken_as_resolved": "0.95 eV"}}}, "known_limit": "Our DFT code often warns that a k-mesh, which is shifted off Γ, lacks the crystal's symmetry. For 107 bulk crystals with that warning, the HSE06 gaps were within 0.1 eV of VASP's. Its effect on the slabs is untested.", "warnings": ["Nothing tests how far the two crystals would react in time, or whether this interface could be grown. Other faces, endings or oxygen contents can give very different values."], "caution": "Some of these results are doubtful; see the notes after them.", "substrate": {"formula": "SnNb2O6", "space_group": "C2/c", "lattice_lengths_A": [17.081, 4.876, 5.55], "face": "(100)", "cells_in_the_ending": 1, "outer_planes_before_relaxing": "Sn, O₂ at 1.2 Å, O₂ at 2.4 Å, Nb₂ at 2.9 Å (the cut goes through a plane of Sn₂, and leaves it partly filled, with Sn)", "on_the_relaxed_bare_face": "each element's outermost atom lies at a depth of 0.0 Å for Sn, 0.8 Å for O and 2.4 Å for Nb", "hse06_gap_eV": 2.48, "r2scan_rvv10_gap_without_spin_orbit_coupling_eV": 1.91, "spin_orbit_coupling_included": true, "bare_ionisation_energy_eV": 5.57, "bare_electron_affinity_eV": 3.09}, "film": {"formula": "BiGaO3", "space_group": "Pcca", "lattice_lengths_A": [5.413, 5.143, 9.878], "face": "(010)", "cells_in_the_ending": 1, "outer_planes_before_relaxing": "Bi₂, O₄ at 1.2 Å, O₂ at 1.9 Å, Ga₄ at 2.6 Å (the cut goes through a plane of Bi₄, and leaves it partly filled, with Bi₂)", "on_the_relaxed_bare_face": "each element's outermost atom lies at a depth of 0.0 Å for Bi, 0.7 Å for O and 2.2 Å for Ga", "note": "The lattice lengths are the unstrained crystal's, and the bare levels the strained film's.", "hse06_gap_eV": 2.94, "r2scan_rvv10_gap_without_spin_orbit_coupling_eV": 2.34, "spin_orbit_coupling_included": true, "bare_ionisation_energy_eV": 5.43, "bare_electron_affinity_eV": 2.49}, "fit": "1 cell of BiGaO₃(010) on 2 of SnNb₂O₆(100), with [100] along [001], in 54.1 Å² and 188 atoms; the film is strained by +2.5% and −1.3% in the plane and −0.2% along its normal", "values": {"valence_offset_eV": -0.99, "conduction_offset_eV": -0.53, "work_of_separation_J_per_m2": 1.35, "shortest_distance_across_A": 2.11, "interface_dipole_eV": -1.13, "alignment": "staggered (type II), with the lower conduction edge in BiGaO₃ and the higher valence edge in SnNb₂O₆"}, "standard_errors": {}, "definitions": {"valence_offset_eV": "The film's valence edge less the substrate's.", "conduction_offset_eV": "The film's conduction edge less the substrate's.", "work_of_separation_J_per_m2": "The energy to part the interface into two relaxed slabs, with the film still strained.", "shortest_distance_across_A": "The shortest distance between an atom of the substrate and one of the film.", "interface_dipole_eV": "How far joining raises the film's levels against the substrate's, from where a common vacuum level puts them."}, "search": ["the learned potential PET-MAD, with D3's dispersion, relaxed 32 placings, and has a work of separation of 1.29 J/m² for this one", "SnNb₂O₆ ends, before relaxing and in one cell of its face, in Sn, O₂ at 1.2 Å, O₂ at 2.4 Å, Nb₂ at 2.9 Å (the cut goes through a plane of Sn₂, and leaves it partly filled, with Sn)", "BiGaO₃ ends, before relaxing and in one cell of its face, in Bi₂, O₄ at 1.2 Å, O₂ at 1.9 Å, Ga₄ at 2.6 Å (the cut goes through a plane of Bi₄, and leaves it partly filled, with Bi₂)"], "other_endings": [], "bonding": "shortest distance across 2.11 Å (O–Sn, the film's atom first); contacts within 1.17 times their covalent radii and 0.7 Å of both atoms' shortest: O–Sn 7.4 per nm² at 2.11–2.27 Å, Bi–O 7.4 per nm² at 2.29–2.43 Å", "structure": {"cell_A": [[0.0, 5.55, 0.0], [-9.753, 0.0, 0.0], [0.0, 0.0, 60.48]], "symbols": "Sn O O O O Nb Nb O O O O Nb Nb O O O O Sn Sn O O O O Nb Nb O O O O Nb Nb O O O O Sn Sn O O O O Nb Nb O O O O Nb Nb O O O O Sn Sn O O O O Nb Nb O O O O Nb Nb O O O O Sn Sn O O O O Nb Nb O O O O Nb Nb O O O O Sn Sn O O O O Nb Nb O O O O Nb Nb O O O O Sn Bi Bi O O O O O O Ga Ga Ga Ga O O O O O O Bi Bi Bi Bi O O O O O O Ga Ga Ga Ga O O O O O O Bi Bi Bi Bi O O O O O O Ga Ga Ga Ga O O O O O O Bi Bi Bi Bi O O O O O O Ga Ga Ga Ga O O O O O O Bi Bi", "substrate_atoms": 108, "positions_from_the_learned_potential_A": [[-3.87, 0.71, 7.54], [-2.9, 4.57, 8.32], [-2.26, 1.7, 8.44], [-4.77, 2.81, 9.49], [-0.08, 0.15, 9.39], [-3.61, 4.15, 9.95], [-1.34, 1.46, 9.99], [-2.69, 0.39, 10.88], [-2.16, 3.18, 10.85], [-4.62, 4.39, 11.85], [-0.28, 1.6, 11.91], [-3.71, 0.62, 12.76], [-1.17, 3.4, 12.76], [-2.64, 2.05, 13.21], [-2.24, 4.83, 13.21], [-4.49, 0.19, 14.41], [-0.39, 2.97, 14.41], [-1.14, 1.09, 15.65], [-3.74, 3.86, 15.65], [-0.39, 4.76, 16.89], [-4.49, 1.98, 16.89], [-2.24, 2.9, 18.08], [-2.64, 0.12, 18.08], [-1.17, 4.33, 18.54], [-3.71, 1.55, 18.54], [-0.31, 0.59, 19.39], [-4.57, 3.37, 19.39], [-2.13, 4.51, 20.44], [-2.75, 1.73, 20.44], [-1.27, 0.77, 21.29], [-3.61, 3.55, 21.29], [-0.2, 2.2, 21.75], [-4.67, 4.98, 21.75], [-2.05, 0.34, 22.95], [-2.83, 3.12, 22.95], [-3.58, 1.24, 24.19], [-1.3, 4.01, 24.19], [-2.83, 4.91, 25.42], [-2.05, 2.13, 25.42], [-4.67, 3.05, 26.62], [-0.2, 0.27, 26.62], [-3.61, 4.47, 27.08], [-1.28, 1.69, 27.08], [-2.74, 0.74, 27.93], [-2.15, 3.51, 27.94], [-4.59, 4.66, 29.0], [-0.3, 1.91, 28.95], [-3.69, 0.94, 29.86], [-1.16, 3.73, 29.81], [-2.6, 2.34, 30.35], [-2.24, 5.12, 30.29], [-4.45, 0.51, 31.51], [-0.27, 3.31, 31.41], [-3.8, 4.21, 32.78], [-8.75, 0.71, 7.54], [-7.78, 4.57, 8.32], [-7.14, 1.7, 8.44], [-9.64, 2.81, 9.49], [-4.96, 0.15, 9.39], [-8.49, 4.15, 9.95], [-6.22, 1.46, 9.99], [-7.57, 0.39, 10.88], [-7.04, 3.18, 10.85], [-9.5, 4.39, 11.85], [-5.16, 1.6, 11.91], [-8.58, 0.62, 12.76], [-6.05, 3.4, 12.76], [-7.52, 2.05, 13.21], [-7.11, 4.83, 13.21], [-9.37, 0.19, 14.41], [-5.26, 2.97, 14.41], [-6.02, 1.09, 15.65], [-8.61, 3.86, 15.65], [-5.26, 4.76, 16.89], [-9.37, 1.98, 16.89], [-7.11, 2.9, 18.08], [-7.52, 0.12, 18.08], [-6.05, 4.33, 18.54], [-8.58, 1.55, 18.54], [-5.18, 0.59, 19.39], [-9.45, 3.37, 19.39], [-7.01, 4.51, 20.44], [-7.62, 1.73, 20.44], [-6.14, 0.77, 21.29], [-8.48, 3.55, 21.29], [-5.08, 2.2, 21.75], [-9.55, 4.98, 21.75], [-6.93, 0.34, 22.95], [-7.7, 3.12, 22.95], [-8.46, 1.24, 24.19], [-6.17, 4.01, 24.19], [-7.7, 4.91, 25.42], [-6.93, 2.13, 25.42], [-9.55, 3.05, 26.62], [-5.08, 0.27, 26.62], [-8.48, 4.46, 27.08], [-6.14, 1.7, 27.09], [-7.62, 0.75, 27.93], [-7.02, 3.51, 27.96], [-9.45, 4.68, 28.95], [-5.16, 1.89, 29.0], [-8.6, 0.95, 29.82], [-6.06, 3.72, 29.85], [-7.49, 2.32, 30.34], [-7.14, 5.12, 30.31], [-9.49, 0.5, 31.41], [-5.32, 3.3, 31.55], [-8.69, 4.51, 32.79], [-3.74, 4.37, 52.94], [-8.62, 4.3, 52.93], [-5.55, 3.67, 52.26], [-4.02, 0.73, 52.23], [-0.67, 5.0, 52.27], [-8.89, 2.39, 52.23], [-2.75, 3.33, 51.31], [-7.63, 5.33, 51.3], [-1.37, 4.49, 50.68], [-8.32, 1.49, 50.77], [-3.44, 1.62, 50.77], [-6.25, 4.17, 50.67], [-7.18, 2.73, 49.94], [-2.31, 0.38, 49.95], [-4.38, 2.4, 49.37], [-5.42, 5.17, 49.37], [-9.25, 0.72, 49.35], [-0.54, 3.5, 49.38], [-3.79, 4.32, 48.17], [-5.97, 1.54, 48.17], [-1.1, 1.57, 48.17], [-8.67, 4.34, 48.17], [-5.36, 3.48, 46.98], [-4.3, 0.72, 47.01], [-0.51, 5.18, 47.0], [-9.21, 2.41, 46.99], [-2.41, 2.95, 46.33], [-7.28, 0.17, 46.33], [-1.37, 4.33, 45.6], [-8.32, 1.56, 45.61], [-3.45, 1.56, 45.61], [-6.25, 4.33, 45.6], [-7.29, 2.95, 44.88], [-2.41, 0.17, 44.88], [-4.33, 2.41, 44.23], [-5.39, 5.18, 44.2], [-9.18, 0.71, 44.21], [-0.49, 3.48, 44.22], [-3.76, 4.33, 43.04], [-5.94, 1.56, 43.04], [-1.06, 1.56, 43.04], [-8.63, 4.33, 43.04], [-5.36, 3.48, 41.85], [-4.3, 0.72, 41.88], [-0.51, 5.18, 41.87], [-9.21, 2.41, 41.85], [-2.41, 2.95, 41.2], [-7.28, 0.17, 41.2], [-1.37, 4.33, 40.47], [-8.32, 1.56, 40.47], [-3.45, 1.56, 40.47], [-6.25, 4.33, 40.47], [-7.29, 2.95, 39.75], [-2.41, 0.17, 39.75], [-4.33, 2.41, 39.09], [-5.39, 5.18, 39.07], [-9.18, 0.71, 39.07], [-0.49, 3.48, 39.09], [-3.74, 4.34, 37.89], [-5.92, 1.56, 37.93], [-1.03, 1.55, 37.93], [-8.61, 4.32, 37.89], [-5.36, 3.47, 36.75], [-4.29, 0.73, 36.74], [-0.5, 5.19, 36.77], [-9.15, 2.38, 36.74], [-2.54, 3.16, 36.0], [-7.4, 5.49, 36.0], [-1.41, 4.48, 35.32], [-8.32, 1.45, 35.39], [-3.49, 1.66, 35.37], [-6.25, 4.19, 35.29], [-7.07, 2.62, 34.68], [-2.24, 0.47, 34.67], [-4.38, 2.3, 33.9], [-5.33, 5.08, 33.95], [-9.26, 0.82, 33.94], [-0.48, 3.6, 34.0], [-6.02, 1.44, 32.88], [-1.13, 1.75, 32.91]], "relaxed_positions_A": [[-3.87, 0.71, 7.54], [-2.9, 4.57, 8.32], [-2.26, 1.7, 8.44], [-4.77, 2.81, 9.49], [-0.08, 0.15, 9.39], [-3.61, 4.15, 9.95], [-1.34, 1.46, 9.99], [-2.69, 0.39, 10.88], [-2.16, 3.18, 10.85], [-4.62, 4.39, 11.85], [-0.28, 1.6, 11.91], [-3.71, 0.62, 12.76], [-1.17, 3.4, 12.76], [-2.64, 2.05, 13.21], [-2.24, 4.83, 13.21], [-4.49, 0.19, 14.41], [-0.39, 2.97, 14.41], [-1.14, 1.09, 15.65], [-3.74, 3.86, 15.65], [-0.39, 4.76, 16.89], [-4.49, 1.98, 16.89], [-2.24, 2.9, 18.08], [-2.64, 0.12, 18.08], [-1.17, 4.33, 18.54], [-3.71, 1.55, 18.54], [-0.31, 0.59, 19.39], [-4.57, 3.37, 19.39], [-2.13, 4.51, 20.44], [-2.75, 1.73, 20.44], [-1.27, 0.77, 21.29], [-3.61, 3.55, 21.29], [-0.2, 2.2, 21.75], [-4.67, 4.98, 21.75], [-2.05, 0.34, 22.95], [-2.83, 3.12, 22.95], [-3.58, 1.24, 24.19], [-1.3, 4.01, 24.19], [-2.83, 4.91, 25.42], [-2.05, 2.13, 25.42], [-4.67, 3.05, 26.62], [-0.2, 0.27, 26.62], [-3.61, 4.48, 27.08], [-1.27, 1.69, 27.08], [-2.74, 0.74, 27.94], [-2.14, 3.51, 27.94], [-4.59, 4.65, 29.0], [-0.3, 1.9, 28.95], [-3.69, 0.93, 29.85], [-1.16, 3.71, 29.82], [-2.6, 2.33, 30.34], [-2.24, 5.11, 30.29], [-4.46, 0.49, 31.51], [-0.25, 3.28, 31.41], [-3.8, 4.2, 32.79], [-8.75, 0.71, 7.54], [-7.78, 4.57, 8.32], [-7.14, 1.7, 8.44], [-9.64, 2.81, 9.49], [-4.96, 0.15, 9.39], [-8.49, 4.15, 9.95], [-6.22, 1.46, 9.99], [-7.57, 0.39, 10.88], [-7.04, 3.18, 10.85], [-9.5, 4.39, 11.85], [-5.16, 1.6, 11.91], [-8.58, 0.62, 12.76], [-6.05, 3.4, 12.76], [-7.52, 2.05, 13.21], [-7.11, 4.83, 13.21], [-9.37, 0.19, 14.41], [-5.26, 2.97, 14.41], [-6.02, 1.09, 15.65], [-8.61, 3.86, 15.65], [-5.26, 4.76, 16.89], [-9.37, 1.98, 16.89], [-7.11, 2.9, 18.08], [-7.52, 0.12, 18.08], [-6.05, 4.33, 18.54], [-8.58, 1.55, 18.54], [-5.18, 0.59, 19.39], [-9.45, 3.37, 19.39], [-7.01, 4.51, 20.44], [-7.62, 1.73, 20.44], [-6.14, 0.77, 21.29], [-8.48, 3.55, 21.29], [-5.08, 2.2, 21.75], [-9.55, 4.98, 21.75], [-6.93, 0.34, 22.95], [-7.7, 3.12, 22.95], [-8.46, 1.24, 24.19], [-6.17, 4.01, 24.19], [-7.7, 4.91, 25.42], [-6.93, 2.13, 25.42], [-9.55, 3.05, 26.62], [-5.08, 0.27, 26.62], [-8.48, 4.47, 27.08], [-6.14, 1.7, 27.09], [-7.61, 0.74, 27.94], [-7.02, 3.51, 27.95], [-9.45, 4.67, 28.95], [-5.16, 1.89, 28.99], [-8.6, 0.93, 29.82], [-6.06, 3.7, 29.85], [-7.49, 2.31, 30.34], [-7.14, 5.12, 30.31], [-9.49, 0.47, 31.41], [-5.29, 3.29, 31.53], [-8.69, 4.5, 32.79], [-3.75, 4.37, 52.93], [-8.62, 4.3, 52.93], [-5.55, 3.67, 52.26], [-4.03, 0.73, 52.23], [-0.67, 5.0, 52.27], [-8.9, 2.39, 52.22], [-2.76, 3.33, 51.3], [-7.64, 5.33, 51.29], [-1.38, 4.49, 50.68], [-8.32, 1.49, 50.76], [-3.45, 1.62, 50.77], [-6.25, 4.17, 50.67], [-7.19, 2.73, 49.93], [-2.31, 0.38, 49.94], [-4.38, 2.4, 49.36], [-5.42, 5.17, 49.36], [-9.25, 0.72, 49.35], [-0.54, 3.49, 49.37], [-3.79, 4.32, 48.16], [-5.98, 1.54, 48.16], [-1.11, 1.57, 48.16], [-8.68, 4.34, 48.16], [-5.37, 3.48, 46.98], [-4.31, 0.72, 47.0], [-0.52, 5.18, 47.0], [-9.21, 2.41, 46.98], [-2.42, 2.95, 46.32], [-7.29, 0.17, 46.32], [-1.38, 4.33, 45.6], [-8.33, 1.56, 45.6], [-3.45, 1.56, 45.6], [-6.26, 4.33, 45.6], [-7.29, 2.95, 44.88], [-2.42, 0.17, 44.88], [-4.34, 2.41, 44.22], [-5.4, 5.18, 44.2], [-9.18, 0.71, 44.2], [-0.5, 3.48, 44.22], [-3.76, 4.33, 43.03], [-5.94, 1.56, 43.03], [-1.07, 1.56, 43.04], [-8.64, 4.33, 43.03], [-5.37, 3.48, 41.85], [-4.31, 0.72, 41.87], [-0.52, 5.18, 41.86], [-9.21, 2.41, 41.85], [-2.42, 2.95, 41.19], [-7.29, 0.17, 41.19], [-1.38, 4.33, 40.47], [-8.33, 1.56, 40.47], [-3.45, 1.56, 40.47], [-6.26, 4.33, 40.47], [-7.29, 2.95, 39.75], [-2.42, 0.17, 39.74], [-4.34, 2.41, 39.09], [-5.4, 5.18, 39.07], [-9.18, 0.71, 39.07], [-0.5, 3.48, 39.09], [-3.75, 4.34, 37.89], [-5.92, 1.56, 37.92], [-1.04, 1.55, 37.92], [-8.61, 4.32, 37.89], [-5.35, 3.46, 36.74], [-4.3, 0.72, 36.74], [-0.49, 5.2, 36.75], [-9.16, 2.39, 36.74], [-2.53, 3.15, 36.0], [-7.39, 5.5, 35.99], [-1.41, 4.47, 35.32], [-8.33, 1.45, 35.39], [-3.49, 1.66, 35.38], [-6.25, 4.19, 35.29], [-7.08, 2.63, 34.69], [-2.25, 0.46, 34.69], [-4.38, 2.3, 33.9], [-5.33, 5.08, 33.95], [-9.26, 0.82, 33.94], [-0.48, 3.59, 34.0], [-6.02, 1.43, 32.9], [-1.13, 1.75, 32.93]], "largest_force_eV_per_A": 0.071}, "notes_on_the_results": {"warnings": ["SnNb₂O₆'s bare levels, and so the dipole, are those of its partly filled plane, and may be far from a real surface's. So may the line-up, where the crystals hardly bond.", "BiGaO₃'s bare levels, and so the dipole, are those of its partly filled plane, and may be far from a real surface's. So may the line-up, where the crystals hardly bond."]}, "run_times": ["structure search with the learned potential PET-MAD and D3 (188 atoms): 488 s on 16 vCPUs (AMD EPYC).", "r²SCAN+rVV10 potentials and edges of a bulk crystal in our DFT code, 2 runs (18 to 20 atoms): 7 to 25 s each on 16 vCPUs (AMD EPYC, Intel Xeon).", "HSE06 band edges of a bulk crystal in our DFT code, 2 runs (18 to 20 atoms): 12 to 26 s each on 60 vCPUs (AMD EPYC).", "r²SCAN+rVV10 relaxation of a slab in our DFT code, 3 runs (80 to 188 atoms): 141 to 326 s each on 16 vCPUs (Intel Xeon).", "r²SCAN+rVV10 single point of a slab in our DFT code, 3 runs (80 to 188 atoms): 47 to 207 s each on 16 vCPUs (Intel Xeon)."]}